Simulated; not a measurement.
{"material": "P-3m1 ZrTe₂(0001) on Pnma LaYO₃(110)", "family": "metals on semiconductors and insulators", "design": {"substrate": "LaYO3", "film": "ZrTe2", "fit": 1}, "method": "One abrupt interface between two stoichiometric slabs in vacuum, at 0 K, with the film strained to the substrate. Indices are on the axes of each space group's standard setting. Each crystal was relaxed beforehand in r²SCAN+rVV10 in VASP. The learned potential PET-MAD ranked its faces and endings, and with D3 chose the arrangement, and but for magnetic metals and some other magnets set the film's thinning and inner displacements and each slab's far face, which DFT holds as they are. r²SCAN+rVV10 in our DFT code (PAW, 480 eV, dipole correction) relaxed up to 6 Å on each side of the interface, and the same atoms of each slab alone, for up to three pairs of endings. The values are those of the pair with the highest work of separation less the cost of its two cuts, which is the potential's less what the bare slabs gain in DFT. Band edges are those of the unstrained bulk crystals in HSE06, plus any spin–orbit shift from r²SCAN in VASP, lined up by the atoms' potentials in each slab's middle, and followed to the interface along any field there.", "check_against_measurements": {"summary": "The barriers were compared with published measurements on 249 pairs, whatever face was measured and with a pair's two barriers related by its measured gap, and were 0.45 eV off for electrons and 0.53 for holes (root mean square), with the largest misses on wide gaps. Their differences between two substrates under one metal beat predicting none, though for electrons only narrowly without the gaps of over 5 eV, but those between two metals on one substrate didn't: they were 0.44 eV off against 0.38, though 70% of those measured at 0.2 eV or more had the right sign. The works were compared with those of 62 pairs, mostly from liquid drops on ceramics or glass and then raised by 28% (the median by which the solid metals' calculated surface energies exceed their liquids' measured surface tensions), and were 0.76 J/m² too high on average, most of all on nitrides, SiC and diamond, and their differences were worse than predicting none (1.04 against 0.54 J/m²). The dipole is unchecked. Where two metals' barriers were calculated to differ by 0.65 eV or more, the measured difference was typically a third of that, so a ranking of metals is the calculation's, and may not hold in real contacts. The 25 electron barriers that were calculated at 0.6 eV or less, with 1.5 eV or more for holes, were 0.5 eV too low on average. About a fifth of the library was added after this comparison: most of its magnets, ordered alloys and semimetals, every crystal of over 24 atoms, and those with Pr, Nd or a noble gas. Eleven electron barriers with those metals, seven of them Cr's, were then 0.77 eV off, or 0.43 without Cr on BN, which was 2.2 eV too low. Three more were stopped unfinished.", "properties": {"electron barrier": {"bar": "missed, with an error in a change of substrate of 0.63 eV, against a bar of 0.40 and 1.31 for predicting no change", "least_change_taken_as_resolved": "0.65 eV"}, "hole barrier": {"bar": "missed, with an error in a change of substrate of 0.80 eV, against a bar of 0.40 and 1.71 for predicting no change", "least_change_taken_as_resolved": "0.8 eV"}}, "failed": {"a barrier's change between two metals on one substrate": "an error of 0.44 eV, against a bar of 0.40 and 0.38 for predicting no change", "work of separation": "an error in a change of 1.04 J/m², against a bar of 0.45 and 0.54 for predicting no change"}}, "known_limit": "Against measurements of liquid metals on crystals with a gap, this method's works of separation did worse than predicting no change. They are those of ideal, clean faces, and can be many times the measured ones, above all on diamond, SiC and nitrides.", "warnings": ["Nothing tests how far the two crystals would react in time, or whether this interface could be grown. Other faces, endings or oxygen contents can give very different values."], "caution": "Some of these results are doubtful; see the notes after them.", "substrate": {"formula": "LaYO3", "space_group": "Pnma", "lattice_lengths_A": [6.075, 8.487, 5.868], "face": "(110)", "cells_in_the_ending": 1, "outer_planes_before_relaxing": "La, O₂ at 0.4 Å, O at 0.9 Å, Y₂ at 1.5 Å (the cut goes through a plane of LaO₃, and leaves it partly filled, with O₂)", "on_the_relaxed_bare_face": "each element's outermost atom lies at a depth of 0.0 Å for La, 0.2 Å for O and 1.3 Å for Y", "hse06_gap_eV": 6.36, "r2scan_rvv10_gap_without_spin_orbit_coupling_eV": 4.99, "spin_orbit_coupling_included": true, "bare_ionisation_energy_eV": 5.28, "bare_electron_affinity_eV": -1.08}, "film": {"formula": "ZrTe2", "space_group": "P-3m1", "lattice_lengths_A": [3.989, 3.989, 6.779], "face": "(0001)", "cells_in_the_ending": 1, "outer_planes_before_relaxing": "Te, Zr at 1.8 Å", "on_the_relaxed_bare_face": "each element's outermost atom lies at a depth of 0.0 Å for Te and 1.8 Å for Zr", "note": "The lattice lengths are the unstrained crystal's, and the bare levels the strained film's.", "bare_work_function_eV": 4.99}, "fit": "9 cells of ZrTe₂(0001) on 2 of LaYO₃(110), with [2-1-10] along [001], in 122.5 Å² and 214 atoms; the film is strained by +0.7% and −1.9% in the plane and +0.5% along its normal", "values": {"electron_barrier_eV": 5.25, "hole_barrier_eV": 1.1, "work_of_separation_J_per_m2": 0.32, "shortest_distance_across_A": 2.88, "interface_dipole_eV": 0.82}, "standard_errors": {}, "definitions": {"electron_barrier_eV": "The substrate's conduction edge less the Fermi level.", "hole_barrier_eV": "The Fermi level less the substrate's valence edge.", "work_of_separation_J_per_m2": "The energy to part the interface into two relaxed slabs, with the film still strained.", "shortest_distance_across_A": "The shortest distance between an atom of the substrate and one of the film.", "interface_dipole_eV": "How far joining raises the film's levels against the substrate's, from where a common vacuum level puts them."}, "search": ["the learned potential PET-MAD, with D3's dispersion, relaxed 32 placings, and has a work of separation of 0.59 J/m² for this one", "LaYO₃ ends, before relaxing and in one cell of its face, in La, O₂ at 0.4 Å, O at 0.9 Å, Y₂ at 1.5 Å (the cut goes through a plane of LaO₃, and leaves it partly filled, with O₂)", "ZrTe₂ ends, before relaxing and in one cell of its face, in Te, Zr at 1.8 Å"], "other_endings": [], "bonding": "shortest distance across 2.88 Å (Te–O, the film's atom first); contacts within 1.17 times their covalent radii and 0.7 Å of both atoms' shortest: Te–La 4.1 per nm² at 3.27–3.73 Å", "structure": {"cell_A": [[-11.735, 0.0, 0.0], [-5.868, -10.437, 0.0], [0.0, 0.0, 46.08]], "symbols": "La O O O Y Y O O La O O La O O Y Y O O La O O La O O Y Y O O La O O La O O Y Y O O La O O La O O Y Y O O La O O La O O Y Y O O La O O La O O Y Y O O La O O La O O Y Y O O O La La O O O Y Y O O La O O La O O Y Y O O La O O La O O Y Y O O La O O La O O Y Y O O La O O La O O Y Y O O La O O La O O Y Y O O La O O La O O Y Y O O La O O La O O Y Y O O O La Te Zr Te Te Zr Te Te Zr Te Te Zr Te Te Zr Te Te Zr Te Te Zr Te Te Zr Te Te Zr Te Te Zr Te Te Zr Te Te Zr Te Te Zr Te Te Zr Te Te Zr Te Te Zr Te Te Zr Te Te Zr Te", "substrate_atoms": 160, "positions_from_the_learned_potential_A": [[-11.73, -10.03, 6.75], [-10.76, -1.63, 7.07], [-8.01, -10.36, 7.16], [-6.62, -7.86, 7.44], [-8.62, -8.41, 8.13], [-11.68, -3.23, 8.16], [-10.52, -9.64, 8.68], [-9.54, -6.63, 9.02], [-9.0, -1.24, 8.91], [-6.78, -4.82, 9.33], [-9.98, -3.4, 9.39], [-5.86, -7.0, 9.48], [-6.68, -1.79, 9.5], [-7.7, -9.12, 9.91], [-11.74, -10.29, 10.54], [-8.75, -5.04, 10.38], [-9.94, -0.98, 11.1], [-11.0, -8.36, 11.45], [-11.63, -3.22, 11.51], [-7.69, -6.6, 11.67], [-10.53, -5.27, 11.81], [-8.72, -8.68, 12.0], [-8.04, -3.55, 12.02], [-6.99, -0.44, 12.33], [-8.8, -1.6, 12.95], [-11.74, -6.82, 12.95], [-10.61, -2.76, 13.57], [-9.56, -10.1, 13.89], [-8.89, -4.92, 13.94], [-6.99, -8.38, 14.12], [-9.93, -7.03, 14.25], [-5.96, -0.05, 14.43], [-6.63, -5.3, 14.48], [-7.68, -2.2, 14.8], [-11.74, -3.37, 15.42], [-8.8, -8.58, 15.42], [-9.93, -4.53, 16.04], [-10.97, -1.43, 16.36], [-11.64, -6.68, 16.41], [-7.68, -10.14, 16.59], [-10.61, -8.79, 16.72], [-8.71, -1.82, 16.9], [-8.04, -7.07, 16.95], [-6.99, -3.97, 17.27], [-8.8, -5.13, 17.89], [-11.74, -10.35, 17.89], [-10.61, -6.3, 18.51], [-9.56, -3.2, 18.83], [-8.89, -8.45, 18.88], [-6.99, -1.47, 19.06], [-9.93, -0.12, 19.19], [-5.96, -3.58, 19.37], [-6.63, -8.84, 19.42], [-7.68, -5.74, 19.74], [-11.74, -6.9, 20.36], [-8.8, -1.68, 20.36], [-9.95, -8.11, 20.94], [-10.95, -4.96, 21.27], [-11.65, -10.27, 21.34], [-7.58, -3.23, 21.47], [-10.64, -1.92, 21.59], [-8.68, -5.27, 21.87], [-8.06, -0.12, 21.81], [-7.02, -7.49, 22.18], [-8.81, -8.63, 22.77], [-11.67, -3.47, 22.93], [-10.6, -9.86, 23.38], [-9.58, -6.69, 23.84], [-8.75, -1.51, 23.78], [-7.05, -5.06, 23.93], [-9.67, -3.71, 23.89], [-6.05, -7.25, 24.39], [-6.56, -1.87, 24.25], [-7.54, -9.34, 24.55], [-5.68, -0.13, 25.24], [-8.71, -5.22, 25.22], [-9.52, -0.72, 25.75], [-10.92, -8.59, 26.05], [-7.73, -6.88, 26.1], [-8.78, -8.9, 26.48], [-5.87, -10.03, 6.75], [-4.89, -1.63, 7.07], [-13.87, -10.36, 7.16], [-12.49, -7.86, 7.44], [-14.49, -8.41, 8.13], [-5.81, -3.23, 8.16], [-16.39, -9.64, 8.68], [-15.41, -6.63, 9.02], [-3.14, -1.24, 8.91], [-12.65, -4.82, 9.33], [-4.12, -3.4, 9.39], [-11.73, -7.0, 9.48], [-12.55, -1.79, 9.5], [-13.57, -9.12, 9.91], [-5.87, -10.29, 10.54], [-2.88, -5.04, 10.38], [-4.07, -0.98, 11.1], [-5.13, -8.36, 11.45], [-5.77, -3.22, 11.51], [-13.56, -6.6, 11.67], [-4.67, -5.27, 11.81], [-14.59, -8.68, 12.0], [-2.17, -3.55, 12.02], [-1.13, -0.44, 12.33], [-2.93, -1.6, 12.95], [-5.87, -6.82, 12.95], [-4.74, -2.76, 13.57], [-15.43, -10.1, 13.89], [-3.03, -4.92, 13.94], [-12.86, -8.38, 14.12], [-4.06, -7.03, 14.25], [-0.09, -0.05, 14.43], [-12.5, -5.3, 14.48], [-1.81, -2.2, 14.8], [-5.87, -3.37, 15.42], [-14.67, -8.58, 15.42], [-4.06, -4.53, 16.04], [-5.1, -1.43, 16.36], [-5.77, -6.68, 16.41], [-13.54, -10.14, 16.59], [-16.48, -8.79, 16.72], [-2.84, -1.82, 16.9], [-13.91, -7.07, 16.95], [-12.86, -3.97, 17.27], [-2.93, -5.13, 17.89], [-5.87, -10.35, 17.89], [-4.74, -6.3, 18.51], [-3.7, -3.2, 18.83], [-14.76, -8.45, 18.88], [-1.13, -1.47, 19.06], [-4.06, -0.12, 19.19], [-11.83, -3.58, 19.37], [-12.5, -8.84, 19.42], [-13.54, -5.74, 19.74], [-5.87, -6.9, 20.36], [-2.93, -1.68, 20.36], [-15.81, -8.11, 20.93], [-5.08, -4.97, 21.27], [-5.79, -10.26, 21.34], [-13.44, -3.23, 21.46], [-4.77, -1.93, 21.58], [-14.54, -5.27, 21.87], [-2.2, -0.13, 21.82], [-12.91, -7.46, 22.18], [-14.68, -8.63, 22.76], [-5.78, -3.48, 22.93], [-16.48, -9.83, 23.38], [-15.45, -6.7, 23.84], [-2.92, -1.5, 23.81], [-12.92, -5.06, 23.94], [-3.8, -3.73, 23.91], [-11.93, -7.26, 24.39], [-12.45, -1.86, 24.24], [-13.4, -9.37, 24.51], [-11.55, -0.12, 25.21], [-14.57, -5.25, 25.24], [-3.66, -0.69, 25.79], [-5.05, -8.59, 26.08], [-13.58, -6.93, 26.08], [-14.64, -9.0, 26.45], [-8.74, -8.47, 39.33], [-8.75, -6.16, 37.55], [-10.7, -7.34, 35.77], [-8.78, -8.5, 32.54], [-8.74, -6.23, 30.71], [-10.76, -7.35, 28.97], [-12.66, -8.47, 39.33], [-12.66, -6.16, 37.55], [-14.61, -7.34, 35.77], [-12.66, -8.55, 32.52], [-12.61, -6.19, 30.83], [-14.64, -7.29, 29.16], [-4.83, -8.47, 39.33], [-4.83, -6.16, 37.55], [-6.78, -7.34, 35.77], [-4.81, -8.55, 32.57], [-4.91, -6.2, 30.85], [-6.74, -7.41, 29.02], [-0.92, -1.51, 39.33], [-6.79, -9.64, 37.55], [-2.87, -0.38, 35.77], [-12.63, -1.62, 32.51], [-6.79, -9.69, 30.84], [-2.85, -0.52, 29.05], [-4.83, -1.51, 39.33], [-10.7, -9.64, 37.55], [-6.78, -0.38, 35.77], [-4.89, -1.58, 32.44], [-10.71, -9.67, 30.73], [-6.77, -0.41, 28.84], [-8.74, -1.51, 39.33], [-14.61, -9.64, 37.55], [-10.7, -0.38, 35.77], [-8.73, -1.6, 32.43], [-14.63, -9.72, 30.74], [-10.76, -0.41, 28.94], [-10.7, -4.99, 39.33], [-10.7, -2.68, 37.55], [-12.65, -3.86, 35.77], [-10.65, -4.99, 32.52], [-10.72, -2.76, 30.66], [-12.69, -3.96, 28.92], [-2.88, -4.99, 39.33], [-2.88, -2.68, 37.55], [-4.83, -3.86, 35.77], [-2.89, -5.05, 32.58], [-2.88, -2.8, 30.78], [-4.8, -3.97, 28.89], [-6.79, -4.99, 39.33], [-6.79, -2.68, 37.55], [-8.74, -3.86, 35.77], [-6.86, -4.97, 32.51], [-6.79, -2.76, 30.61], [-8.77, -3.95, 28.8]], "relaxed_positions_A": [[-11.73, -10.03, 6.75], [-10.76, -1.63, 7.07], [-8.01, -10.36, 7.16], [-6.62, -7.86, 7.44], [-8.62, -8.41, 8.13], [-11.68, -3.23, 8.16], [-10.52, -9.64, 8.68], [-9.54, -6.63, 9.02], [-9.0, -1.24, 8.91], [-6.78, -4.82, 9.33], [-9.98, -3.4, 9.39], [-5.86, -7.0, 9.48], [-6.68, -1.79, 9.5], [-7.7, -9.12, 9.91], [-11.74, -10.29, 10.54], [-8.75, -5.04, 10.38], [-9.94, -0.98, 11.1], [-11.0, -8.36, 11.45], [-11.63, -3.22, 11.51], [-7.69, -6.6, 11.67], [-10.53, -5.27, 11.81], [-8.72, -8.68, 12.0], [-8.04, -3.55, 12.02], [-6.99, -0.44, 12.33], [-8.8, -1.6, 12.95], [-11.74, -6.82, 12.95], [-10.61, -2.76, 13.57], [-9.56, -10.1, 13.89], [-8.89, -4.92, 13.94], [-6.99, -8.38, 14.12], [-9.93, -7.03, 14.25], [-5.96, -0.05, 14.43], [-6.63, -5.3, 14.48], [-7.68, -2.2, 14.8], [-11.74, -3.37, 15.42], [-8.8, -8.58, 15.42], [-9.93, -4.53, 16.04], [-10.97, -1.43, 16.36], [-11.64, -6.68, 16.41], [-7.68, -10.14, 16.59], [-10.61, -8.79, 16.72], [-8.71, -1.82, 16.9], [-8.04, -7.07, 16.95], [-6.99, -3.97, 17.27], [-8.8, -5.13, 17.89], [-11.74, -10.35, 17.89], [-10.61, -6.3, 18.51], [-9.56, -3.2, 18.83], [-8.89, -8.45, 18.88], [-6.99, -1.47, 19.06], [-9.93, -0.12, 19.19], [-5.96, -3.58, 19.37], [-6.63, -8.84, 19.42], [-7.68, -5.74, 19.74], [-11.74, -6.9, 20.36], [-8.8, -1.68, 20.36], [-9.94, -8.06, 20.98], [-10.95, -4.98, 21.32], [-11.65, -10.26, 21.33], [-7.6, -3.22, 21.53], [-10.61, -1.91, 21.65], [-8.68, -5.28, 21.84], [-8.06, -0.14, 21.82], [-7.01, -7.52, 22.2], [-8.8, -8.66, 22.75], [-11.67, -3.49, 22.94], [-10.6, -9.83, 23.44], [-9.53, -6.84, 24.06], [-8.79, -1.53, 23.77], [-7.03, -5.11, 23.92], [-9.68, -3.76, 23.93], [-6.03, -7.28, 24.38], [-6.6, -1.93, 24.31], [-7.53, -9.32, 24.56], [-5.7, -0.17, 25.22], [-8.67, -5.21, 25.22], [-9.56, -0.73, 25.81], [-11.06, -8.65, 26.17], [-7.66, -6.78, 26.3], [-8.86, -8.83, 26.37], [-5.87, -10.03, 6.75], [-4.89, -1.63, 7.07], [-13.87, -10.36, 7.16], [-12.49, -7.86, 7.44], [-14.49, -8.41, 8.13], [-5.81, -3.23, 8.16], [-16.39, -9.64, 8.68], [-15.41, -6.63, 9.02], [-3.14, -1.24, 8.91], [-12.65, -4.82, 9.33], [-4.12, -3.4, 9.39], [-11.73, -7.0, 9.48], [-12.55, -1.79, 9.5], [-13.57, -9.12, 9.91], [-5.87, -10.29, 10.54], [-2.88, -5.04, 10.38], [-4.07, -0.98, 11.1], [-5.13, -8.36, 11.45], [-5.77, -3.22, 11.51], [-13.56, -6.6, 11.67], [-4.67, -5.27, 11.81], [-14.59, -8.68, 12.0], [-2.17, -3.55, 12.02], [-1.13, -0.44, 12.33], [-2.93, -1.6, 12.95], [-5.87, -6.82, 12.95], [-4.74, -2.76, 13.57], [-15.43, -10.1, 13.89], [-3.03, -4.92, 13.94], [-12.86, -8.38, 14.12], [-4.06, -7.03, 14.25], [-0.09, -0.05, 14.43], [-12.5, -5.3, 14.48], [-1.81, -2.2, 14.8], [-5.87, -3.37, 15.42], [-14.67, -8.58, 15.42], [-4.06, -4.53, 16.04], [-5.1, -1.43, 16.36], [-5.77, -6.68, 16.41], [-13.54, -10.14, 16.59], [-16.48, -8.79, 16.72], [-2.84, -1.82, 16.9], [-13.91, -7.07, 16.95], [-12.86, -3.97, 17.27], [-2.93, -5.13, 17.89], [-5.87, -10.35, 17.89], [-4.74, -6.3, 18.51], [-3.7, -3.2, 18.83], [-14.76, -8.45, 18.88], [-1.13, -1.47, 19.06], [-4.06, -0.12, 19.19], [-11.83, -3.58, 19.37], [-12.5, -8.84, 19.42], [-13.54, -5.74, 19.74], [-5.87, -6.9, 20.36], [-2.93, -1.68, 20.36], [-15.82, -8.08, 20.96], [-5.09, -4.98, 21.31], [-5.78, -10.26, 21.33], [-13.46, -3.22, 21.52], [-4.74, -1.91, 21.65], [-14.55, -5.28, 21.83], [-2.19, -0.14, 21.84], [-12.88, -7.53, 22.19], [-14.67, -8.66, 22.74], [-5.8, -3.49, 22.94], [-16.48, -9.81, 23.44], [-15.43, -6.78, 23.91], [-2.92, -1.53, 23.79], [-12.91, -5.11, 23.92], [-3.81, -3.73, 23.94], [-11.92, -7.29, 24.38], [-12.47, -1.91, 24.3], [-13.41, -9.39, 24.51], [-11.58, -0.14, 25.21], [-14.56, -5.26, 25.19], [-3.67, -0.68, 25.83], [-5.12, -8.62, 26.18], [-13.58, -6.87, 26.18], [-14.67, -8.96, 26.38], [-8.76, -8.43, 39.32], [-8.76, -6.12, 37.54], [-10.72, -7.3, 35.77], [-8.77, -8.47, 32.57], [-8.75, -6.2, 30.75], [-10.77, -7.32, 29.02], [-12.68, -8.43, 39.32], [-12.68, -6.12, 37.54], [-14.63, -7.3, 35.77], [-12.67, -8.51, 32.58], [-12.65, -6.15, 30.89], [-14.61, -7.24, 29.16], [-4.85, -8.43, 39.32], [-4.85, -6.12, 37.54], [-6.8, -7.3, 35.77], [-4.85, -8.5, 32.6], [-4.9, -6.19, 30.84], [-6.78, -7.33, 28.98], [-0.94, -1.47, 39.32], [-6.81, -9.6, 37.54], [-2.89, -0.34, 35.77], [-12.66, -1.52, 32.55], [-6.8, -9.61, 30.78], [-2.88, -0.46, 29.05], [-4.85, -1.47, 39.32], [-10.72, -9.6, 37.54], [-6.8, -0.34, 35.77], [-4.88, -1.53, 32.52], [-10.71, -9.61, 30.77], [-6.8, -0.36, 28.94], [-8.76, -1.47, 39.32], [-14.63, -9.6, 37.54], [-10.72, -0.34, 35.77], [-8.75, -1.53, 32.51], [-14.65, -9.65, 30.78], [-10.73, -0.38, 28.99], [-10.72, -4.95, 39.32], [-10.72, -2.64, 37.54], [-12.67, -3.82, 35.77], [-10.66, -4.96, 32.58], [-10.72, -2.7, 30.75], [-12.68, -3.9, 28.99], [-2.9, -4.95, 39.32], [-2.9, -2.64, 37.54], [-4.85, -3.82, 35.77], [-2.91, -5.0, 32.62], [-2.89, -2.72, 30.82], [-4.83, -3.89, 28.97], [-6.81, -4.95, 39.32], [-6.81, -2.64, 37.54], [-8.76, -3.82, 35.77], [-6.85, -4.95, 32.56], [-6.8, -2.72, 30.71], [-8.78, -3.89, 28.92]], "largest_force_eV_per_A": 0.078}, "notes_on_the_results": {"warnings": ["LaYO₃'s bare levels, and so the dipole, are those of its partly filled plane, and may be far from a real surface's. So may the line-up, where the crystals hardly bond.", "ZrTe₂ has few states at its Fermi level, which its faces, strain or doping can therefore move, and it's calculated without spin–orbit coupling."]}, "run_times": ["structure search with the learned potential PET-MAD and D3 (214 atoms): 509 s on 16 vCPUs (AMD EPYC).", "r²SCAN+rVV10 potentials and edges of a bulk crystal in our DFT code (20 atoms): 8 s on 16 vCPUs (AMD EPYC).", "HSE06 band edges of a bulk crystal in our DFT code (20 atoms): 29 s on 60 vCPUs (AMD EPYC).", "r²SCAN+rVV10 relaxation of a slab in our DFT code, 3 runs (54 to 214 atoms): 23 to 1,303 s each on 16 vCPUs (Intel Xeon).", "r²SCAN+rVV10 single point of a slab in our DFT code (214 atoms): 666 s on 60 vCPUs (Intel Xeon).", "r²SCAN+rVV10 single point of a slab in our DFT code, 2 runs (54 to 160 atoms): 42 to 1,203 s each on 16 vCPUs (Intel Xeon)."]}